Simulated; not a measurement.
{"series": "Adsorption of Hhfac on β-Ga₂O₃(010)", "what_changes": "how the surface is ended", "about": "These values are gathered from the members' own records, and the series may have further members that aren't given here. A pair of members is compared in the methods that have both. The methods disagree on it if two put it in opposite orders, each by more than any stated margin, and it's otherwise too close to tell if one is within that margin. Signs are counted likewise. A percentage is null where the mean size is within the margin. Agreement between methods doesn't show that they're right.", "quantities": [{"quantity": "adsorption energy, in eV", "methods_and_checks": ["Plane-wave PAW DFT, with one adsorbate in a periodic slab's cell. A learned potential proposed the poses, r²SCAN+rVV10 relaxed the best, and the other functionals took its lowest structure, which they relaxed again on metals and left as it was elsewhere, so another form may be lower in them. Each value is for the lowest structure found in which the adsorbate stays whole, counted from the clean slab and the free adsorbate, and is negative for binding. A member that reacted in every start, or in effect in its lowest structure, is missing. Reactions weren't searched for and no barrier was calculated, so a member with no remark on a lower product may be only metastable too. Members can also differ in their cell, as each one's coverage shows, and unlike surfaces in their slab's thickness and in how fully they're ended."], "members": [{"member": "bare β-Ga₂O₃(010)", "note": "0.7 per nm²; C bonded to the surface's O at 1.38 Å, with 2 Ga–O bonds of the slab opened; counted from a metastable form of the clean slab; the search also met a lower product of a reaction, at -3.26 eV in r²SCAN+rVV10; its class is unchecked against measurements", "r²SCAN+rVV10": -2.53, "rev-vdW-DF2": -1.97, "RPBE-D3": -1.41, "HSE06-D3": -2.45, "ωB97M-V": -2.66}, {"member": "fluorinated β-Ga₂O₃(010), with 2.9 terminal F and 8.7 bridging F per nm²", "note": "0.7 per nm²; O bonded to the surface's Ga at 1.99 Å, hydrogen-bonded; counted from a metastable form of the clean slab; its class is unchecked against measurements", "r²SCAN+rVV10": -1.54, "rev-vdW-DF2": -1.14, "RPBE-D3": -0.83, "HSE06-D3": -1.25, "ωB97M-V": -1.5}, {"member": "hydroxylated β-Ga₂O₃(010), with 5.8 terminal OH and 5.8 bridging OH per nm²", "note": "0.7 per nm²; C bonded to the surface's O at 1.42 Å, hydrogen-bonded; counted from a metastable form of the clean slab; its class is unchecked against measurements", "r²SCAN+rVV10": -1.19, "rev-vdW-DF2": -0.76, "RPBE-D3": -0.42, "HSE06-D3": -0.99, "ωB97M-V": -1.28}], "agreement": {"margin": 0.05, "all methods": {"on_each_member's_sign": {"agree": 3, "disagree": 0}, "on_each_pair's_order": {"agree": 3, "disagree": 0}}, "rev-vdW-DF2 against r²SCAN+rVV10": {"on_each_member's_sign": {"agree": 3, "disagree": 0}, "on_each_pair's_order": {"agree": 3, "disagree": 0}, "mean_difference": 0.463, "mean_absolute_difference_as_percent_of_the_mean_size": 26.4, "mean_absolute_difference_in_changes_between_members_as_percent_of_their_mean_size": 11.9}, "RPBE-D3 against r²SCAN+rVV10": {"on_each_member's_sign": {"agree": 3, "disagree": 0}, "on_each_pair's_order": {"agree": 3, "disagree": 0}, "mean_difference": 0.867, "mean_absolute_difference_as_percent_of_the_mean_size": 49.4, "mean_absolute_difference_in_changes_between_members_as_percent_of_their_mean_size": 30.6}, "HSE06-D3 against r²SCAN+rVV10": {"on_each_member's_sign": {"agree": 3, "disagree": 0}, "on_each_pair's_order": {"agree": 3, "disagree": 0}, "mean_difference": 0.19, "mean_absolute_difference_as_percent_of_the_mean_size": 10.8, "mean_absolute_difference_in_changes_between_members_as_percent_of_their_mean_size": 15.7}, "ωB97M-V against r²SCAN+rVV10": {"on_each_member's_sign": {"agree": 3, "disagree": 0}, "on_each_pair's_order": {"agree": 3, "disagree": 0}, "mean_difference": -0.06, "mean_absolute_difference_as_percent_of_the_mean_size": 4.9, "mean_absolute_difference_in_changes_between_members_as_percent_of_their_mean_size": 12.7}}}]}